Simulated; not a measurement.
{"series": "Paramagnetic pairs with N on a site of O in quartz-type GeO₂, at the charge +1", "what_changes": "its partner (a small v is a vacancy)", "about": "These values are gathered from the members' own records, and the series may have further members that aren't given here. A pair of members is compared in the methods that have both. The methods disagree on it if two put it in opposite orders, each by more than any stated margin, and it's otherwise too close to tell if one is within that margin. Signs are counted likewise. A percentage is null where the mean size is within the margin. Agreement between methods doesn't show that they're right.", "quantities": [{"quantity": "the principal hyperfine coupling of ⁷³Ge, for the shell and along the axis where it's largest in HSE06, in MHz", "methods_and_checks": ["These are calculated by DFT in VASP, in HSE06, a dielectric-dependent PBE0, r²SCAN and PBEsol, all at HSE06's static structure, with no spin–orbit coupling. Even in the hybrids, a small isotropic part can be off by tens of per cent or more for that reason, as each record's tests on radicals show. Each cell has one k-point. For the same spin density a coupling goes as 1/S. Against measured couplings, HSE06's median error in size was 7% for nuclei other than transition-metal guests' own, which passed our check, and 39% for those, which missed it: d³ and d⁵ ions were too small, and the d⁷ and d⁸ ions of Co, Ni and Cu too large."], "members": [{"member": "Al_Ge, S = 1/2", "HSE06": 11.6, "DD-PBE0": 13.1, "r²SCAN": 12.6, "PBEsol": 9.01}, {"member": "H_i, S = 1/2", "HSE06": 14.2, "DD-PBE0": 15.0, "r²SCAN": 14.0, "PBEsol": 12.8}, {"member": "Hf_Ge, S = 1", "HSE06": 17.4, "DD-PBE0": 18.3, "r²SCAN": 18.8, "PBEsol": 17.7}, {"member": "N_O, S = 1/2", "HSE06": 10.5, "DD-PBE0": 11.3, "r²SCAN": 11.4, "PBEsol": 8.72}, {"member": "Y_Ge, S = 1/2", "note": "perhaps not the lowest state", "HSE06": 20.1, "DD-PBE0": 21.3, "r²SCAN": 21.6, "PBEsol": 19.1}], "agreement": {"margin": 1.0, "all methods": {"on_each_member's_sign": {"agree": 5, "disagree": 0}, "on_each_pair's_order": {"agree": 9, "disagree": 0, "too_close_to_tell": 1}}, "DD-PBE0 against HSE06": {"on_each_member's_sign": {"agree": 5, "disagree": 0}, "on_each_pair's_order": {"agree": 10, "disagree": 0}, "mean_difference": 1.04, "mean_absolute_difference_as_percent_of_the_mean_size": 7.0, "mean_absolute_difference_in_changes_between_members_as_percent_of_their_mean_size": 7.2}, "r²SCAN against HSE06": {"on_each_member's_sign": {"agree": 5, "disagree": 0}, "on_each_pair's_order": {"agree": 10, "disagree": 0}, "mean_difference": 0.92, "mean_absolute_difference_as_percent_of_the_mean_size": 6.8, "mean_absolute_difference_in_changes_between_members_as_percent_of_their_mean_size": 15.6}, "PBEsol against HSE06": {"on_each_member's_sign": {"agree": 5, "disagree": 0}, "on_each_pair's_order": {"agree": 9, "disagree": 0, "too_close_to_tell": 1}, "mean_difference": -1.29, "mean_absolute_difference_as_percent_of_the_mean_size": 9.6, "mean_absolute_difference_in_changes_between_members_as_percent_of_their_mean_size": 26.2}}}, {"quantity": "the principal hyperfine coupling of ¹⁷O, for the shell and along the axis where it's largest in HSE06, in MHz", "methods_and_checks": ["These are calculated by DFT in VASP, in HSE06, a dielectric-dependent PBE0, r²SCAN and PBEsol, all at HSE06's static structure, with no spin–orbit coupling. Even in the hybrids, a small isotropic part can be off by tens of per cent or more for that reason, as each record's tests on radicals show. Each cell has one k-point. For the same spin density a coupling goes as 1/S. Against measured couplings, HSE06's median error in size was 7% for nuclei other than transition-metal guests' own, which passed our check, and 39% for those, which missed it: d³ and d⁵ ions were too small, and the d⁷ and d⁸ ions of Co, Ni and Cu too large."], "members": [{"member": "Al_Ge, S = 1/2", "HSE06": -138.0, "DD-PBE0": -143.0, "r²SCAN": -149.0, "PBEsol": -119.0}, {"member": "H_i, S = 1/2", "HSE06": -18.5, "DD-PBE0": -17.3, "r²SCAN": -22.3, "PBEsol": -24.3}, {"member": "Hf_Ge, S = 1", "HSE06": -13.0, "DD-PBE0": -12.6, "r²SCAN": -14.4, "PBEsol": -14.3}, {"member": "N_O, S = 1/2", "HSE06": -23.9, "DD-PBE0": -22.8, "r²SCAN": -27.0, "PBEsol": -28.7}, {"member": "Y_Ge, S = 1/2", "note": "perhaps not the lowest state", "HSE06": -129.0, "DD-PBE0": -133.0, "r²SCAN": -141.0, "PBEsol": -113.0}], "agreement": {"margin": 1.0, "all methods": {"on_each_member's_sign": {"agree": 5, "disagree": 0}, "on_each_pair's_order": {"agree": 10, "disagree": 0}}, "DD-PBE0 against HSE06": {"on_each_member's_sign": {"agree": 5, "disagree": 0}, "on_each_pair's_order": {"agree": 10, "disagree": 0}, "mean_difference": -1.26, "mean_absolute_difference_as_percent_of_the_mean_size": 3.6, "mean_absolute_difference_in_changes_between_members_as_percent_of_their_mean_size": 4.9}, "r²SCAN against HSE06": {"on_each_member's_sign": {"agree": 5, "disagree": 0}, "on_each_pair's_order": {"agree": 10, "disagree": 0}, "mean_difference": -6.26, "mean_absolute_difference_as_percent_of_the_mean_size": 9.7, "mean_absolute_difference_in_changes_between_members_as_percent_of_their_mean_size": 8.1}, "PBEsol against HSE06": {"on_each_member's_sign": {"agree": 5, "disagree": 0}, "on_each_pair's_order": {"agree": 10, "disagree": 0}, "mean_difference": 4.62, "mean_absolute_difference_as_percent_of_the_mean_size": 14.5, "mean_absolute_difference_in_changes_between_members_as_percent_of_their_mean_size": 19.5}}}]}